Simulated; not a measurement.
{"property": "segregation of a dopant, solute or vacancy to a planar fault", "host": "SiC", "host_structure": "4H", "fault": "stacking fault (4,1) on (0 0 0 1)", "guest": "interstitial Li, at a charge of +1", "series": ["Interstitials at the stacking fault (4,1) on (0 0 0 1) in 4H-SiC"], "definition": "A segregation energy is that of the cell with the guest at a site, less that with it at the reference, 8.5 Å from the fault's middle. A negative one means that the fault binds the guest. The fault's numbers are Zhdanov's, counted towards the Si face. The cell has a uniform background of opposite charge, and no free carriers. The record is for this charge alone, which needn't be the stable one. The fault is polar: in r²SCAN an electron's potential energy steps by −0.068 eV across it, as the height rises towards the cation face. So a positive guest lies 0.068 eV higher anywhere above the fault, until free carriers screen the step. Its energies are shifted to count from the crystal on the other side, with the repeated cell's own field taken out. Every method takes r²SCAN's step, so they agree more than they otherwise would. ", "method": "r²SCAN in VASP 6.6.1, with plane waves and PAW, in a fixed periodic cell of 216 sites, in which the faults lie 23 Å apart and the guest 10.7 Å from its images. The learned potential PET-MAD, which knows no charge, relaxed 37 starts, in the empty spheres and bonds near the fault and far from it. r²SCAN relaxed every atom from 29 starts, among them the potential's lowest forms, shaken and without symmetry. It took the PAW files C, Si and Li_sv, and our own optimiser moved the atoms. Any Bader charges are critic2's, on VASP's grid, and any moments are within the PAW spheres. The plane waves had a cutoff of 520 eV, with Gaussian smearing of 0.01 eV, and energies are taken to zero width. The k-mesh was 2×2×1, shifted off Γ. Each final structure was run with and without spin, unless it had closed shells and a gap of over 0.4 eV, and the lower state kept. HSE06 and PBEsol repeated the main sites as single points on r²SCAN's structures, at 520 and 520 eV. The structures were scaled by 1.001 for PBEsol, which brings the pure host to that functional's own volume. HSE06 began from r²SCAN's spin, at the one k-point (¼, ¼, ¼) and with a coarser grid for the orbitals, and its energies add r²SCAN's change from those to its own mesh and grid. There is no spin–orbit coupling, and no vibration or temperature. Neighbours are listed out to 2.30 Å, or to 1.22 times the nearest one's distance if that is more. The clean fault's and the perfect crystal's values are from smaller cells, with their own meshes and cutoffs. VASP's warning BRMIX is harmless where it comes from starting a charged cell with neutral atoms' densities.", "known_errors": "No segregation energy has been checked against a measurement. Wider or longer cells moved ten guests' energies by 0.003 eV (3%) on average, and at most by 0.019. A search with about three times the starts, and harder shakes, changed one of 32 cases drawn at random by over 0.01 eV: an interstitial H, by 0.08. None of those guests had a lone pair. Any checks and tests that are quoted were made in another program, our DFT code, on like cells. On 33 cases in semiconductors, the two programs' segregation energies differed on average by 0.005 eV (2%) in r²SCAN and 0.004 (2%) in HSE06, and at most by 0.04 of 1.5 eV.", "segregation_energy_on_the_lowest_site_found_near_the_fault's_middle_eV": {"r2SCAN": 0.011, "HSE06": 0.009, "PBEsol": 0.009}, "agreement": "A method is within 0.01 of zero, so the sign is unsure. They span 0.002, or 21% of their mean size.", "sites": [{"height_ang": 0.94, "segregation_energy_eV": {"r2SCAN": 1.516}, "r2SCAN": {"neighbours_ang": "4 Si at 2.038, 4 C at 2.159, 2 C at 2.163", "bader_charge_e": 0.8, "gap_on_a_mesh_that_misses_the_band_edges_eV": 2.25}}, {"height_ang": -0.95, "segregation_energy_eV": {"r2SCAN": 0.069, "HSE06": 0.069, "PBEsol": 0.064}, "r2SCAN": {"neighbours_ang": "4 C at 1.890, 6 Si at 2.263", "bader_charge_e": 0.8, "gap_on_a_mesh_that_misses_the_band_edges_eV": 2.25}}, {"height_ang": 1.56, "segregation_energy_eV": {"r2SCAN": 0.123}, "r2SCAN": {"neighbours_ang": "4 C at 1.890, 6 Si at 2.264", "bader_charge_e": 0.8, "gap_on_a_mesh_that_misses_the_band_edges_eV": 2.27}}, {"height_ang": -1.57, "segregation_energy_eV": {"r2SCAN": 1.469}, "r2SCAN": {"neighbours_ang": "2 Si at 2.033, 2 Si at 2.040, 1 C at 2.150, 2 C at 2.159, 2 C at 2.163, 1 C at 2.172", "bader_charge_e": 0.8, "gap_on_a_mesh_that_misses_the_band_edges_eV": 2.26}}, {"height_ang": -3.47, "segregation_energy_eV": {"r2SCAN": 0.011, "HSE06": 0.009, "PBEsol": 0.009}, "r2SCAN": {"neighbours_ang": "4 C at 1.890, 6 Si at 2.263", "bader_charge_e": 0.8, "gap_on_a_mesh_that_misses_the_band_edges_eV": 2.31}}, {"height_ang": 3.92, "segregation_energy_eV": {"r2SCAN": 0.306}, "r2SCAN": {"neighbours_ang": "3 C at 1.949, 3 Si at 2.192, 3 Si at 2.349", "bader_charge_e": 0.8, "gap_on_a_mesh_that_misses_the_band_edges_eV": 2.36}}, {"height_ang": -4.08, "segregation_energy_eV": {"r2SCAN": 1.402}, "r2SCAN": {"neighbours_ang": "1 Si at 2.033, 3 Si at 2.038, 3 C at 2.156, 3 C at 2.164", "bader_charge_e": 0.8, "gap_on_a_mesh_that_misses_the_band_edges_eV": 2.36}}, {"height_ang": -8.5, "role": "the reference", "stands_at_eV": 0.0, "r2SCAN": {"neighbours_ang": "3 C at 1.888, 1 C at 1.893, 6 Si at 2.264", "bader_charge_e": 0.8, "gap_on_a_mesh_that_misses_the_band_edges_eV": 2.57}}, {"height_ang": 8.5, "segregation_energy_eV": {"r2SCAN": 1.454}, "r2SCAN": {"neighbours_ang": "4 Si at 2.038, 6 C at 2.159", "bader_charge_e": 0.8, "gap_on_a_mesh_that_misses_the_band_edges_eV": 2.56}}, {"height_ang": -9.11, "segregation_energy_eV": {"r2SCAN": 1.388}, "r2SCAN": {"neighbours_ang": "1 Si at 2.032, 3 Si at 2.040, 3 C at 2.152, 3 C at 2.167", "bader_charge_e": 0.8, "gap_on_a_mesh_that_misses_the_band_edges_eV": 2.59}}, {"height_ang": 9.12, "segregation_energy_eV": {"r2SCAN": 0.068}, "r2SCAN": {"neighbours_ang": "3 C at 1.889, 1 C at 1.893, 6 Si at 2.264", "bader_charge_e": 0.8, "gap_on_a_mesh_that_misses_the_band_edges_eV": 2.57}}, {"height_ang": -11.19, "segregation_energy_eV": {"r2SCAN": 0.185}, "r2SCAN": {"neighbours_ang": "3 C at 1.950, 3 Si at 2.191, 3 Si at 2.348", "bader_charge_e": 0.8, "gap_on_a_mesh_that_misses_the_band_edges_eV": 2.63}}], "clean_fault_r2SCAN": {"energy_mJ_per_m2": 15.2, "expansion_along_the_normal_ang": -0.001, "volume_for_each_site_ang3": 10.31}, "perfect_crystal_r2SCAN": {"space_group": "P6_3mc (186)", "unstrained_cell_to_which_the_indices_refer": {"a_ang": 3.076, "b_ang": 3.076, "c_ang": 10.071, "alpha": 90.0, "beta": 90.0, "gamma": 120.0}, "bulk_modulus_at_fixed_shape_and_sites_GPa": 228, "unstrained_gap_on_its_own_denser_mesh_eV": 2.61}, "structures_r2SCAN": {"about": "The atoms are those nearest the guest, in Å from it, with z along the fault's normal.", "cell_ang": [[9.228, -5.328, 0.0], [0.0, 10.655, 0.0], [0.0, 0.0, 22.658]], "at_a_height_of_-3.47_ang": ["Li 0.000 0.000 0.000", "C -0.001 0.000 -1.889", "C 1.541 0.891 0.633", "C -0.001 -1.781 0.633", "C -1.543 0.891 0.633", "Si 1.596 0.922 -1.310", "Si -0.001 -1.844 -1.310", "Si 1.597 -0.922 1.312", "Si -1.598 0.923 -1.310", "Si -1.599 -0.922 1.312", "Si -0.001 1.845 1.312"], "at_the_reference": ["Li 0.000 0.000 0.000", "C -1.543 -0.891 0.627", "C 1.543 -0.891 0.627", "C 0.000 1.781 0.627", "C 0.000 0.000 -1.893", "Si 1.598 0.922 1.311", "Si 0.000 -1.845 1.311", "Si -1.598 0.922 1.311", "Si -1.597 -0.922 -1.316", "Si 1.597 -0.922 -1.316", "Si 0.000 1.844 -1.316"]}, "run_times": ["r²SCAN relaxation of the perfect crystal, in VASP (8 atoms): 614 s on 16 vCPUs (AMD EPYC).", "r²SCAN relaxation of a fault, with single points of it and of the perfect crystal, in VASP, 2 runs (18 to 42 atoms): 239 to 619 s each on 32 vCPUs (AMD EPYC, Intel Xeon).", "a search of a guest's sites and forms on the learned potential PET-MAD (216 atoms): 413 s on 16 vCPUs (AMD EPYC).", "r²SCAN runs of the wide cell without a guest, in VASP, 2 runs (216 atoms): 691 to 3,154 s each on 32 vCPUs (AMD EPYC).", "r²SCAN relaxation and single point of a guest at one site, in VASP, 29 runs (217 atoms): 2,167 to 6,908 s each on 32 vCPUs (AMD EPYC, Intel Xeon).", "HSE06 single points on r²SCAN's structures, in VASP, 3 runs (217 atoms): 1,396 to 1,736 s each on 32 vCPUs (AMD EPYC, Intel Xeon).", "PBEsol search for the perfect crystal's volume, in VASP (8 atoms): 41 s on 16 vCPUs (AMD EPYC).", "PBEsol single points on r²SCAN's structures, in VASP, 3 runs (217 atoms): 178 to 256 s each on 32 vCPUs (AMD EPYC, Intel Xeon)."]}